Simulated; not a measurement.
{"property": "nucleation of a metal on a surface: a small cluster, flat against heaped", "metal": "Bi", "atoms": 3, "substrate": "bare Si(100), with buckled dimers (p(2×2))", "series": ["Bi clusters on bare Si(100), with buckled dimers (p(2×2)), by the number of atoms", "Clusters of 3 atoms on bare Si(100), with buckled dimers (p(2×2)), by the metal", "Clusters of 3 Bi atoms, by the substrate"], "slab": "The slab was cut from the bulk crystal, with 7 atomic layers and an H-capped back. The lowest 2 layers and their H are held. Its cell has 72 atoms. The p(2×2) buckling stands in for the real face's closely related c(4×2).", "method": "Plane-wave PAW DFT, with a dipole correction, a 2×2 k-mesh shifted off Γ and 0.03 eV of Gaussian smearing, from which the energies are extrapolated to none. r²SCAN+rVV10 (cutoff 510 eV) chose the structures. PBEsol (510 eV) and rev-vdW-DF2 (510 eV) relaxed those again wherever they give a value, with no wider search. All are on r²SCAN+rVV10's lattice. In the DFT code each final energy had a search for lower electronic states with collinear spins, which doesn't try every magnetic order. There is no spin–orbit, zero-point or thermal term, and no vibrations were calculated. The free atom is in each method's lowest state, which needn't be the real atom's.", "search": "The learned potentials PET-MAD-S v1.6.0 and PET-OMat-S v1.0.0 (with D3) and a third one relaxed 390 random, grown and altered starts, and any that split or came within 4.3 Å of its periodic image was dropped. r²SCAN+rVV10 at 450 eV on a 1×1 k-mesh shifted off Γ began to relax 13 of their low structures, and went on with 3, of which 2 had the full settings. A potential also chose some of the relaxations' steps, but every structure here ends on DFT's own forces (at most 0.06 eV/Å, or 0.08 in the other relaxed methods). In PBEsol the lone adatom is a lower one, at another site or spin than the one that is printed, from a separate search for its diffusion in the same cell. The clusters had no such search, so that is left out of the agreement on the binding's sign.", "definitions": "A cluster is heaped if an atom sits on top of others, or stands over 1.2 Å above one and clearly further from the slab, so an upright one counts. Any other is called flat, and can be tilted, puckered or even three-dimensional. Either may be a saddle. One under which a bond of the slab has parted counts apart, as reacted. Reactions, alloying and defects weren't searched for. But for their difference, the energies are of the lower of flat and heaped, and a positive binding is a gain.", "known_errors": "This method missed our own marks against measurements. In r²SCAN+rVV10, dimers' binding on metals had a median error of 47% (0.09 eV; always guessing the measured median gives 34%), too strong in 6 of 14, with the right sign in 10 of 11 changes over 0.1 eV. Lone atoms' binding, nearly all on metals, had a median error of 26% (0.53 eV; always guessing the measured median gives 15%), too strong in 21 of 26, with the right sign in 48 of 62 changes over 0.1 eV. Whether the flat cluster of six is the lower gave the observed wetting in 50 of 59 pairs, and wrongly said 'wets' in 9 and 'does not wet' in 0, while guessing that metals alone are wetted gets 50. No nitride, silica or passivated face was among these. A search of twice the effort from another seed, on 25 random pairs of this sort, ended over 0.1 eV lower for 8 of 129 structures and as much higher for 1 (by at most 1.2 eV, or 11% of that one's binding against free atoms). It found 6 forms that the first hadn't, and missed 3. With a denser mesh (and a metal one layer thicker) or a wider sheet, the binding per atom of 12 clusters of four against free atoms moved by at most 0.09 eV (2%). Heaped less flat moved by at most 0.11 eV (10% of its mean size), but for one case whose new search missed the lowest heap, by 2.0 eV.", "doubts": ["Some of these results are doubtful; see the notes after them."], "energies_eV": {"heaped less flat, for the whole cluster (positive if flat is lower)": {"r²SCAN+rVV10": 1.15, "PBEsol": 1.16, "rev-vdW-DF2": 0.97}, "binding per atom, against lone adatoms": {"r²SCAN+rVV10": 0.52, "PBEsol": 0.51, "rev-vdW-DF2": 0.59}, "binding of the last atom, against a lone adatom": {"r²SCAN+rVV10": 0.15, "PBEsol": 0.11, "rev-vdW-DF2": 0.2}, "binding per atom, against free atoms": {"r²SCAN+rVV10": 3.25, "PBEsol": 3.5, "rev-vdW-DF2": 3.34}}, "agreement_on_the_sign": {"heaped less flat, for the whole cluster (positive if flat is lower)": "all 3 methods agree", "binding per atom, against lone adatoms": "all 2 methods agree"}, "structures_in_r²SCAN+rVV10": {"surface_cell_ang": [[10.87, 0.0], [0.0, 10.87]], "flat": {"shape": "a line", "raised_atoms": 0, "distances_between_neighbours_ang": [3.34, 3.35], "each_atom's_nearest_in_the_slab_ang": ["Si 2.69, Si 2.69", "Si 2.69, Si 2.71", "Si 2.69, Si 2.71"], "heights_over_the_clean_slab's_highest_atom_but_H_ang": [1.99, 2.05, 2.05], "largest_move_of_a_slab_atom_but_H_ang": 0.49, "bader_charge_e": 0.2, "atoms'_Hirshfeld_moments_muB": [0.0, 0.4, 0.4], "moment_of_the_cell_muB": 1.0, "highest_filled_and_lowest_empty_level_on_the_mesh_from_the_vacuum_eV": [-4.52, -4.03], "binding_within_the_cluster_lifted_off_and_frozen_eV": 2.03, "binding_of_that_frozen_cluster_to_the_slab_eV": 7.71, "distance_to_its_periodic_image_ang": 7.8, "atoms_from_its_middle_ang": ["Bi 0.01 -0.01 -0.04", "Bi -2.37 -2.36 0.02", "Bi 2.36 2.37 0.02"], "nearest_slab_atoms_ang": ["Si -0.82 0.82 -2.46", "Si 0.85 -0.85 -2.46", "Si -1.85 -3.51 -2.36", "Si 3.51 1.85 -2.36", "Si -3.54 -1.86 -2.37", "Si 1.86 3.54 -2.37"]}, "heaped": {"shape": "planar", "raised_atoms": 1, "distances_between_neighbours_ang": [2.98, 2.98], "each_atom's_nearest_in_the_slab_ang": ["Si 4.32", "Si 2.76, Si 2.77", "Si 2.76, Si 2.77"], "heights_over_the_clean_slab's_highest_atom_but_H_ang": [3.53, 1.6, 1.6], "largest_move_of_a_slab_atom_but_H_ang": 0.56, "atoms'_Hirshfeld_moments_muB": [0.9, 0.0, 0.0], "moment_of_the_cell_muB": 1.0, "highest_filled_and_lowest_empty_level_on_the_mesh_from_the_vacuum_eV": [-4.69, -4.0], "binding_within_the_cluster_lifted_off_and_frozen_eV": 3.36, "binding_of_that_frozen_cluster_to_the_slab_eV": 5.24, "distance_to_its_periodic_image_ang": 8.3, "atoms_from_its_middle_ang": ["Bi 0.00 0.00 1.28", "Bi -1.62 1.60 -0.64", "Bi 1.62 -1.60 -0.64"], "nearest_slab_atoms_ang": ["Si 0.37 2.03 -2.52", "Si -0.36 -2.03 -2.52", "Si 2.11 0.37 -2.53", "Si -2.11 -0.37 -2.53"]}}, "lone_adatom": {"binding_against_the_free_atom_eV": {"r²SCAN+rVV10": 2.73, "PBEsol": 2.99, "rev-vdW-DF2": 2.75}, "in_r²SCAN+rVV10": {"each_atom's_nearest_in_the_slab_ang": ["Si 2.66, Si 2.68"], "heights_over_the_clean_slab's_highest_atom_but_H_ang": [2.02], "largest_move_of_a_slab_atom_but_H_ang": 0.47, "bader_charge_e": 0.13, "atoms'_Hirshfeld_moments_muB": [0.8], "moment_of_the_cell_muB": 1.0, "highest_filled_and_lowest_empty_level_on_the_mesh_from_the_vacuum_eV": [-4.9, -4.37]}}, "free_atom's_unpaired_electrons": {"r²SCAN+rVV10": 3.0, "PBEsol": 3.0, "rev-vdW-DF2": 3.0, "HSE06+D3(BJ)": 3.0}, "clean_slab_in_r²SCAN+rVV10": {"band_edges_from_the_vacuum_on_a_2x2_mesh_through_Gamma_eV": [-5.36, -4.98]}, "other_runs": "Those of the lone adatom, the clean slab and the other references are in this pair's record of two atoms, and each smaller cluster's in its own.", "notes_on_the_results": {"doubts": ["The program questioned the state or energy of the lone adatom in HSE06+D3(BJ) (dispersion_reference_change), the flat cluster of 2 in HSE06+D3(BJ) (dispersion_reference_change) and the clean slab in HSE06+D3(BJ) (dispersion_reference_change)."]}, "run_times": ["relaxations with a learned potential, and not DFT, 4 runs (75 atoms): 1 to 10 s each on one shared H100.", "search for a cluster's structures on the learned potential PET-MAD-S v1.6.0 (75 atoms): 347 s on 8 vCPUs (Intel Xeon).", "search for a cluster's structures on the learned potential PET-OMat-S v1.0.0 (75 atoms): 205 s on 8 vCPUs (Intel Xeon).", "r²SCAN+rVV10 points of a first look at a cluster, in the DFT code, 6 runs (75 atoms): 10 to 18 s each on one H100.", "r²SCAN+rVV10 points of a first look at a cluster (first steps chosen on PET-MAD-S v1.6.0, corrected to them), in the DFT code, 3 runs (75 atoms): 18 to 21 s each on one H100.", "r²SCAN+rVV10 points of a first look at a cluster (first steps chosen on PET-OMat-S v1.0.0, corrected to them), in the DFT code, 4 runs (75 atoms): 16 to 24 s each on one H100.", "r²SCAN+rVV10 points that relax a cluster (first steps chosen on PET-MAD-S v1.6.0, corrected to them), in the DFT code (75 atoms): 21 s on one H100.", "r²SCAN+rVV10 points that relax a cluster, with the search for lower states (first steps chosen on PET-OMat-S v1.0.0, corrected to them), in the DFT code (75 atoms): 25 s on one H100.", "r²SCAN+rVV10 points that relax a cluster, with the search for lower states (first steps chosen on PET-MAD-S v1.6.0, corrected to them), in the DFT code (75 atoms): 33 s on one H100.", "PBEsol points that relax a cluster, with the search for lower states (first steps chosen on PET-OMat-S v1.0.0, corrected to them), in the DFT code (75 atoms): 22 s on one H100.", "rev-vdW-DF2 points that relax a cluster, with the search for lower states (first steps chosen on PET-OMat-S v1.0.0, corrected to them), in the DFT code (75 atoms): 21 s on one H100.", "r²SCAN+rVV10 single points of a cluster lifted off its slab, with the search for lower states, in the DFT code, 2 runs (3 atoms): 12 to 25 s each on one H100.", "PBEsol points that relax a cluster, with the search for lower states (first steps chosen on PET-MAD-S v1.6.0, corrected to them), in the DFT code (75 atoms): 22 s on one H100.", "rev-vdW-DF2 points that relax a cluster, with the search for lower states (first steps chosen on PET-MAD-S v1.6.0, corrected to them), in the DFT code (75 atoms): 23 s on one H100."]}